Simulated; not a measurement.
{"formula": "KEu4F10", "space_group": "I4/m", "property": "orbital make-up of the electronic states", "method": {"name": "r²SCAN, with Löwdin's projections of the states", "program": "our DFT code", "known_error": "In our tests on 61 crystals, our DFT code and VASP agreed within 0.05 eV on a centre and 1 point on a share nine times in ten, but another choice of orbitals often changes a share by 10 to 60% of itself, and typically moves a centre by 0.1 eV, or by 0.3 for an early metal's d and 0.7 for a metal's p."}, "notes": ["Our DFT code projects the states on free atoms' orbitals, made orthogonal by Löwdin's method, and our own script averages over energy, so counts and shares are approximate.", "A shell's centre is the mean energy of the middle 80% of its filled states, over all its element's atoms, and its marks are the means around their 10% and 90% points. Its count includes its share of the bonds, so a formally empty shell has one too.", "What a shell has below the lowest energy that is counted, as in the 2s bands of N, O and F, is left out, so its count can be short.", "Energies are from the Fermi level, and states are counted down to −12 eV, or −17 for K 3p. A shell may have gaps between its marks, so its centre is a mean and needn't be a level. Weight in a distant band can pull a mark far out, and the centre too.", "Densities of states are of both spins, and are converged to about 5%, except beside narrow peaks and in dips. Those at the Fermi level are averaged over about 0.1 eV, so beside a steep edge they take in its tail.", "The empty d shell of K isn't projected on, though those of Ca, Sr and Ba are. So the other atoms' figures take in part of that weight, and can read up to about a fifth higher than they would beside one of those three.", "The rest of the states lies in shells that aren't named, such as most elements' outer s, or in no orbital, as between the atoms. Most metals' empty p shells aren't projected on, so their neighbours' counts and shares take in part of that weight.", "The d shell of Eu is wide enough to take in part of the neighbours' states, so its weight in the filled states and at the Fermi level can be too high.", "These states are calculated without spin–orbit coupling, which would split Eu 4f.", "The remaining notes are on the crystal's structure and ground state.", "r²SCAN puts Eu's filled 4f levels too high, which narrows the gap of a compound of divalent Eu or closes it, and its volume can be 5% too small.", "Without a U, r²SCAN can turn an insulating oxide or halide with moments into a metal.", "r²SCAN can choose the wrong magnetic order in a metal."], "caution": "The crystal's structure or ground state is in some doubt; see the notes after the results.", "structure": {"cell": {"a": 9.136, "c": 5.79}, "sites": [["K", "2a", 0, 0, 0], ["Eu", "8h", 0.2017, 0.3976, 0], ["F", "4d", 0, 0.5, 0.25], ["F", "16i", 0.1031, 0.2122, 0.2632]], "relaxed_in": "r²SCAN", "starting_structure": "a guess, made by putting other elements into another crystal's structure, and relaxing or resizing it with learned potentials"}, "values": {"filled_shells": {"K 3p": {"electrons_per_atom": 6.0, "centre_eV": -14.4, "lower_mark_eV": -14.4, "upper_mark_eV": -14.4}, "Eu 5d": {"electrons_per_atom": 0.7, "centre_eV": -7.25, "lower_mark_eV": -7.7, "upper_mark_eV": -6.5}, "Eu 4f": {"electrons_per_atom": 6.8, "centre_eV": -0.46, "lower_mark_eV": -0.6, "upper_mark_eV": -0.2}, "F 2p": {"electrons_per_atom": 5.6, "centre_eV": -6.72, "lower_mark_eV": -7.6, "upper_mark_eV": -6.0}}, "states_at_the_fermi_level_per_eV_per_atom": null, "mean_states_per_eV_per_atom_in_ranges_from_the_fermi_level": {"−1.5 to 0 eV": 1.2, "−0.3 to 0 eV": 0.69, "0 to 0.3 eV": 0.22, "0 to 1.5 eV": 0.044}, "shares_at_the_fermi_level_percent": {"Eu 4f": 97, "F 2p": 2, "the rest": 1}, "states_at_the_fermi_level_per_eV_per_atom_of_its_element": null}, "ground_state": {"method": "r²SCAN", "program": "our DFT code", "energy_above_hull_meV_per_atom": 0, "magnetic_order": "ferromagnetic", "kind_of_order_is_decided_in_this_method": false}, "notes_on_the_results": {"notes": ["No value is given for the states at the Fermi level, since the states vary too steeply with energy there for an average to describe them.", "Within 1.5 eV of the Fermi level the density of states, per eV and atom and averaged over about 0.1 eV, is highest (4.23) at −0.55 eV. It stays above half of that from −0.68 to −0.28 eV. Unaveraged, it is under 0.002, as in a gap or a very light band, from about −5.82 to −0.67 eV.", "The remaining notes are on the crystal's structure and ground state.", "The magnetic order is undecided, since the lowest states are too close to rank with confidence.", "The ground state's Fermi level lies less than 0.1 eV below a gap of about 1.5 eV, with 1 hole between them for every 15 atoms."]}, "run_times": {"this_property": ["Our DFT code, r²SCAN single point with density of states (15 atoms, 7×7×7 k-mesh, 14×14×14 k-mesh for the density of states, spin-polarised): 60 s on 16 vCPUs (AMD EPYC)."]}}